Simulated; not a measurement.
{"formula": "BaGe6N8", "space_group": "Imm2", "property": "Raman spectrum", "method": {"name": "harmonic modes at Γ, from force constants, Born charges and Raman tensors by perturbation theory in r²SCAN, with Placzek's formula for a powder's areas at 532 nm and 300 K, off resonance", "program": "The DFT code, with our own scripts for the modes, their symmetries and their areas", "known_error": "In our tests on 40 insulators, half of 110 measured Raman lines were met within 1.4%, and nine in ten within 7%; the line of largest area was the one that is measured strongest in 8 of 10 crystals (whose spectra we took from memory), and no efficiency was set against a measured one."}, "notes": ["Strongest means of largest area. Widths aren't calculated, and a narrow line may stand taller.", "Only a few kinds of bond are examined in naming a mode's motion, so it may also stretch others.", "Stability away from Γ wasn't calculated.", "The remaining notes are on the crystal's structure and ground state.", "The gap in r²SCAN is typically 20 to 30% too narrow, by our tests."], "structure": {"cell": {"a": 8.325, "b": 9.773, "c": 5.105}, "sites": [["Ba", "2a", 0, 0, 0], ["Ge", "4d", 0, 0.3748, 0.4695], ["Ge", "8e", 0.2038, 0.3406, 0.9787], ["N", "4c", 0.2018, 0, 0.5572], ["N", "4d", 0, 0.3113, 0.1279], ["N", "8e", 0.185, 0.3061, 0.622]], "relaxed_in": "r²SCAN", "starting_structure": "a guess, made by putting other elements into another crystal's structure, and relaxing or resizing it with learned potentials"}, "values": {"lines_allowed_by_symmetry": 42, "strongest_line_cm-1": 593, "strongest_line_percent_of_area": 21, "strongest_line_efficiency_1e-9_per_cm_per_sr": 130, "total_efficiency_1e-9_per_cm_per_sr": 610, "lines": [{"frequency_cm-1": 71, "symmetry": "B1", "area_percent_of_strongest": 4, "kinetic_energy_and_motion": "Ba 77%, Ge 15%"}, {"frequency_cm-1": 76, "symmetry": "A1", "area_percent_of_strongest": 17, "kinetic_energy_and_motion": "Ba 79%, Ge 15%"}, {"frequency_cm-1": 78, "symmetry": "B2", "area_percent_of_strongest": 8, "kinetic_energy_and_motion": "Ba 78%, Ge 17%"}, {"frequency_cm-1": 169, "symmetry": "B2", "area_percent_of_strongest": 8, "kinetic_energy_and_motion": "Ge 89%"}, {"frequency_cm-1": 171, "symmetry": "A2", "area_percent_of_strongest": 1, "kinetic_energy_and_motion": "Ge 74%, N 26%"}, {"frequency_cm-1": 173, "symmetry": "A1", "area_percent_of_strongest": 17, "kinetic_energy_and_motion": "N 59%, Ge 40%"}, {"frequency_cm-1": 189, "symmetry": "B2", "area_percent_of_strongest": 2, "kinetic_energy_and_motion": "Ge 90%"}, {"frequency_cm-1": 190, "symmetry": "A2", "area_percent_of_strongest": 2, "kinetic_energy_and_motion": "Ge 77%, N 23%"}, {"frequency_cm-1": 206, "symmetry": "A2", "area_percent_of_strongest": "<1", "kinetic_energy_and_motion": "Ge 92%"}, {"frequency_cm-1": 208, "symmetry": "B1", "area_percent_of_strongest": 2, "kinetic_energy_and_motion": "Ge 50%, N 49%"}, {"frequency_cm-1": 218, "symmetry": "B1", "area_percent_of_strongest": 6, "kinetic_energy_and_motion": "N 54%, Ge 46%"}, {"frequency_cm-1": 224, "symmetry": "A2", "area_percent_of_strongest": "<1", "kinetic_energy_and_motion": "Ge 63%, N 37%"}, {"frequency_cm-1": 225, "symmetry": "A1", "area_percent_of_strongest": 37, "kinetic_energy_and_motion": "Ge 68%, N 31%"}, {"frequency_cm-1": 279, "symmetry": "B2", "area_percent_of_strongest": 8, "kinetic_energy_and_motion": "Ge 73%, N 27%"}, {"frequency_cm-1": 280, "symmetry": "A1", "area_percent_of_strongest": 28, "kinetic_energy_and_motion": "Ge 56%, N 44%"}, {"frequency_cm-1": 282, "symmetry": "B1", "area_percent_of_strongest": 10, "kinetic_energy_and_motion": "Ge 56%, N 44%"}, {"frequency_cm-1": 286, "symmetry": "B1", "area_percent_of_strongest": 3, "kinetic_energy_and_motion": "Ge 67%, N 33%"}, {"frequency_cm-1": 298, "symmetry": "A1", "area_percent_of_strongest": 27, "kinetic_energy_and_motion": "Ge 76%, N 24%"}, {"frequency_cm-1": 320, "symmetry": "B2", "area_percent_of_strongest": 1, "kinetic_energy_and_motion": "N 82%, Ge 18%"}, {"frequency_cm-1": 323, "symmetry": "A2", "area_percent_of_strongest": 5, "kinetic_energy_and_motion": "Ge 65%, N 35%"}, {"frequency_cm-1": 339, "symmetry": "A1", "area_percent_of_strongest": 57, "kinetic_energy_and_motion": "N 77%, Ge 23%"}, {"frequency_cm-1": 353, "symmetry": "A1", "area_percent_of_strongest": 10, "kinetic_energy_and_motion": "Ge 77%, N 23%"}, {"frequency_cm-1": 356, "symmetry": "B2", "area_percent_of_strongest": 5, "kinetic_energy_and_motion": "Ge 73%, N 27%"}, {"frequency_cm-1": 388, "symmetry": "B1", "area_percent_of_strongest": "<1", "kinetic_energy_and_motion": "Ge 61%, N 38%"}, {"frequency_cm-1": 410, "symmetry": "B2", "area_percent_of_strongest": 6, "kinetic_energy_and_motion": "Ge 51%, N 49%"}, {"frequency_cm-1": 417, "symmetry": "A1", "area_percent_of_strongest": 33, "kinetic_energy_and_motion": "N 64%, Ge 36%"}, {"frequency_cm-1": 568, "symmetry": "B1", "area_percent_of_strongest": 3, "kinetic_energy_and_motion": "N 80%, Ge 20%"}, {"frequency_cm-1": 593, "symmetry": "A1", "area_percent_of_strongest": 100, "kinetic_energy_and_motion": "N 79%, Ge 21%"}, {"frequency_cm-1": 681, "symmetry": "B2", "area_percent_of_strongest": 3, "kinetic_energy_and_motion": "N 90%; stretches Ge–N"}, {"frequency_cm-1": 695, "symmetry": "A1", "area_percent_of_strongest": 8, "kinetic_energy_and_motion": "N 86%; stretches Ge–N"}, {"frequency_cm-1": 716, "symmetry": "B1", "area_percent_of_strongest": 1, "kinetic_energy_and_motion": "N 89%; stretches Ge–N"}, {"frequency_cm-1": 719, "symmetry": "A2", "area_percent_of_strongest": 2, "kinetic_energy_and_motion": "N 91%; stretches Ge–N"}, {"frequency_cm-1": 732, "symmetry": "A2", "area_percent_of_strongest": 11, "kinetic_energy_and_motion": "N 94%; stretches Ge–N"}, {"frequency_cm-1": 763, "symmetry": "A1", "area_percent_of_strongest": 6, "kinetic_energy_and_motion": "N 96%; stretches Ge–N"}, {"frequency_cm-1": 791, "symmetry": "B2", "area_percent_of_strongest": 2, "kinetic_energy_and_motion": "N 92%; stretches Ge–N"}, {"frequency_cm-1": 792, "symmetry": "B1", "area_percent_of_strongest": "<1", "kinetic_energy_and_motion": "N 95%; stretches Ge–N"}, {"frequency_cm-1": 806, "symmetry": "B2", "area_percent_of_strongest": 3, "kinetic_energy_and_motion": "N 97%; stretches Ge–N"}, {"frequency_cm-1": 810, "symmetry": "A2", "area_percent_of_strongest": "<1", "kinetic_energy_and_motion": "N 92%; stretches Ge–N"}, {"frequency_cm-1": 821, "symmetry": "B1", "area_percent_of_strongest": "<1", "kinetic_energy_and_motion": "N 96%; stretches Ge–N"}, {"frequency_cm-1": 828, "symmetry": "A1", "area_percent_of_strongest": 27, "kinetic_energy_and_motion": "N 95%; stretches Ge–N"}, {"frequency_cm-1": 887, "symmetry": "B2", "area_percent_of_strongest": "<1", "kinetic_energy_and_motion": "N 94%; stretches Ge–N"}, {"frequency_cm-1": 911, "symmetry": "A2", "area_percent_of_strongest": 6, "kinetic_energy_and_motion": "N 93%; stretches Ge–N"}], "optical_modes_by_where_symmetry_allows_them": {"Raman": "9A2", "Raman and infrared": "12A1 + 10B1 + 11B2"}, "mean_electronic_permittivity": 5.12}, "ground_state": {"method": "r²SCAN", "program": "dft", "energy_above_hull_meV_per_atom": 0, "magnetic_order": "none"}, "notes_on_the_results": {"notes": ["In the vibration at 593 cm⁻¹, with the largest move of an atom taken as 0.1 Å, the first-order changes of length include −0.01 to +0.06 Å for Ge–N (1.79 to 1.88 Å long, and changing most at 1.79) and −0.09 to +0.01 Å for Ba–N (2.82 to 3.30 Å long, and changing most at 2.82).", "For the three strongest lines, the sites with at least 15% of the kinetic energy are: N1 (78%) and Ge2 (21%) in the A1 line at 593 cm⁻¹; N3 (63%) and Ge1 (19%) in the A1 line at 339 cm⁻¹; Ge2 (42%) and Ge1 (26%) in the A1 line at 225 cm⁻¹. An element's sites are numbered in the structure's order.", "Polar modes are given at their transverse frequencies, with only the Raman area that is scattered within about 15 cm⁻¹ of those. Their longitudinal and oblique waves scatter at other frequencies, up to 933 cm⁻¹, and are left out of the lines, the total and the shares."]}, "run_times": {"this_property": ["r²SCAN DFPT Γ-point phonons, permittivity and Born charges with their ground state (15 atoms, 45 k-points, further k-points of its own for the field's response): 33 s on 16 vCPUs (AMD EPYC).", "r²SCAN DFPT Raman tensors and χ⁽²⁾ with their ground state (15 atoms, 3×3×3 k-mesh, 6×6×6 k-mesh for the density and further k-points of its own for the field's response): 1.9 min on 16 vCPUs (AMD EPYC).", "Together these used 38 vCPU-minutes."]}}